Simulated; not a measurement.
{"material": "Fm-3m CaTe(100) on C2/c Ta₂O₅(111)", "family": "junctions of semiconductors and insulators", "design": {"substrate": "Ta2O5", "film": "CaTe", "fit": 1}, "method": "One abrupt interface between two stoichiometric slabs in vacuum, at 0 K, with the film strained to the substrate. Indices are on the axes of each space group's standard setting. Each crystal was relaxed beforehand in r²SCAN+rVV10 in VASP. The learned potential PET-MAD ranked its faces and endings, and with D3 chose the arrangement, and but for magnetic metals and some other magnets set the film's thinning and inner displacements and each slab's far face, which DFT holds as they are. r²SCAN+rVV10 in our DFT code (PAW, 480 eV, dipole correction) relaxed up to 6 Å on each side of the interface, and the same atoms of each slab alone, for up to three pairs of endings. The values are those of the pair with the highest work of separation less the cost of its two cuts, which is the potential's less what the bare slabs gain in DFT. Band edges are those of the unstrained bulk crystals in HSE06, plus any spin–orbit shift from r²SCAN in VASP, lined up by the atoms' potentials in each slab's middle, and followed to the interface along any field there.", "check_against_measurements": {"summary": "The valence offsets were compared with published measurements on 103 pairs, whatever face was measured, and the conduction offsets on 40, many of them derived from measured gaps. They were 0.91 and 0.93 eV off (root mean square). Half of the valence offsets were within 0.38 eV, but 19 missed by over 1 eV, and the worst by 3.9 eV. Sorted afterwards, those with a face that is said to be made neutral by a partly filled plane, or with a warning of a field, did no better than predicting no change, and those with a gap of over 6 eV were about 1.2 eV off. The work and the dipole are unchecked. About a fifth of the library was added after this comparison: most of its magnets, ordered alloys and semimetals, every crystal of over 24 atoms, and those with Pr, Nd or a noble gas.", "properties": {"valence offset": {"bar": "missed, with a mean error in a change of 0.92 eV, against a bar of 0.35 and 1.76 for predicting no change", "least_change_taken_as_resolved": "0.95 eV"}, "conduction offset": {"bar": "missed, with a mean error in a change of 0.70 eV, against a bar of 0.35 and 1.42 for predicting no change", "least_change_taken_as_resolved": "0.95 eV"}}}, "known_limit": "Our DFT code often warns that a k-mesh, which is shifted off Γ, lacks the crystal's symmetry. For 107 bulk crystals with that warning, the HSE06 gaps were within 0.1 eV of VASP's. Its effect on the slabs is untested.", "warnings": ["This is the B form of Ta₂O₅, which is made under pressure, and not the form of usual films.", "Nothing tests how far the two crystals would react in time, or whether this interface could be grown. Other faces, endings or oxygen contents can give very different values."], "caution": "Some of these results are doubtful; see the notes after them.", "substrate": {"formula": "Ta2O5", "space_group": "C2/c", "lattice_lengths_A": [12.798, 4.838, 5.511], "face": "(111)", "cells_in_the_ending": 1, "outer_planes_before_relaxing": "O₂, Ta₂O₂ at 0.8 Å, O₂ at 1.3 Å, Ta₂O₂ at 1.9 Å", "on_the_relaxed_bare_face": "each element's outermost atom lies at a depth of 0.0 Å for O and 0.9 Å for Ta", "hse06_gap_eV": 4.69, "r2scan_rvv10_gap_without_spin_orbit_coupling_eV": 3.68, "spin_orbit_coupling_included": true, "bare_ionisation_energy_eV": 8.28, "bare_electron_affinity_eV": 3.59}, "film": {"formula": "CaTe", "space_group": "Fm-3m", "lattice_lengths_A": [6.36, 6.36, 6.36], "face": "(100)", "cells_in_the_ending": 1, "outer_planes_before_relaxing": "CaTe, CaTe at 3.2 Å", "on_the_relaxed_bare_face": "each element's outermost atom lies at a depth of 0.0 Å for Te and 0.2 Å for Ca", "note": "The lattice lengths are the unstrained crystal's, and the bare levels the strained film's.", "hse06_gap_eV": 2.02, "r2scan_rvv10_gap_without_spin_orbit_coupling_eV": 1.9, "spin_orbit_coupling_included": true, "bare_ionisation_energy_eV": 4.66, "bare_electron_affinity_eV": 2.63}, "fit": "5 cells of CaTe(100) on 2 of Ta₂O₅(111), with [031] along [11-2], in 100.2 Å² and 228 atoms; the film is strained by +4.2% and −4.9% in the plane and +0.4% along its normal", "values": {"valence_offset_eV": 3.53, "conduction_offset_eV": 0.87, "work_of_separation_J_per_m2": 0.67, "shortest_distance_across_A": 2.24, "interface_dipole_eV": -0.09, "alignment": "staggered (type II), with the lower conduction edge in Ta₂O₅ and the higher valence edge in CaTe"}, "standard_errors": {}, "definitions": {"valence_offset_eV": "The film's valence edge less the substrate's.", "conduction_offset_eV": "The film's conduction edge less the substrate's.", "work_of_separation_J_per_m2": "The energy to part the interface into two relaxed slabs, with the film still strained.", "shortest_distance_across_A": "The shortest distance between an atom of the substrate and one of the film.", "interface_dipole_eV": "How far joining raises the film's levels against the substrate's, from where a common vacuum level puts them."}, "search": ["the learned potential PET-MAD, with D3's dispersion, relaxed 32 placings, and has a work of separation of 0.80 J/m² for this one", "Ta₂O₅ ends, before relaxing and in one cell of its face, in O₂, Ta₂O₂ at 0.8 Å, O₂ at 1.3 Å, Ta₂O₂ at 1.9 Å", "CaTe ends, before relaxing and in one cell of its face, in CaTe, CaTe at 3.2 Å"], "other_endings": [], "bonding": "shortest distance across 2.24 Å (Ca–O, the film's atom first); contacts within 1.17 times their covalent radii and 0.7 Å of both atoms' shortest: Ca–O 4.0 per nm² at 2.24–2.54 Å, Te–Ta 3.0 per nm² at 2.85–3.48 Å", "structure": {"cell_A": [[6.407, 7.32, 0.0], [-7.275, 7.32, 0.0], [0.0, 0.0, 50.4]], "symbols": "O O O Ta O Ta O O Ta O Ta O O O O O O Ta O Ta O O Ta O Ta O O O O O O Ta O Ta O O Ta O Ta O O O O O O Ta O Ta O O Ta O Ta O O O O O O Ta O Ta O O Ta O Ta O O O O O O Ta O Ta O O Ta O Ta O O O O O O Ta O Ta O O Ta O Ta O O O O O O Ta O Ta O O Ta O Ta O O O O O O Ta O Ta O O Ta O Ta O O O O O O Ta O Ta O O Ta O Ta O O O O O O Ta O Ta O O Ta O Ta O O O O O O Ta O Ta O O Ta O Ta O O O Ca Te Ca Te Ca Te Ca Te Ca Te Ca Te Ca Te Ca Te Ca Te Ca Te Ca Te Ca Te Ca Te Ca Te Ca Te Ca Te Ca Te Ca Te Ca Te Ca Te Ca Te Ca Te Ca Te Ca Te Ca Te Ca Te Ca Te Ca Te Ca Te Ca Te", "substrate_atoms": 168, "positions_from_the_learned_potential_A": [[-0.03, 6.26, 6.51], [2.84, 6.93, 6.66], [1.91, 4.12, 7.13], [0.03, 4.46, 7.32], [-2.37, 11.7, 7.29], [0.15, 0.58, 7.47], [-0.52, 9.68, 6.94], [-3.64, 9.35, 7.96], [-3.85, 11.14, 8.31], [-1.76, 7.42, 8.41], [-3.73, 7.42, 8.3], [-5.74, 7.96, 8.69], [0.15, 4.94, 9.04], [2.74, 5.66, 9.22], [1.96, 3.2, 9.86], [-2.76, 11.17, 10.0], [-3.71, 8.28, 10.47], [-5.67, 8.81, 10.74], [-0.76, 8.87, 10.7], [1.42, 5.09, 10.71], [1.0, 6.84, 11.06], [4.97, 6.3, 11.29], [-2.18, 8.07, 11.7], [-0.04, 4.29, 11.67], [-2.37, 11.7, 11.72], [2.85, 4.94, 12.02], [-5.38, 9.36, 12.44], [-2.81, 9.95, 12.56], [-3.6, 7.5, 13.19], [-1.03, 8.08, 13.32], [-2.42, 12.51, 13.74], [2.82, 5.73, 14.01], [0.91, 5.82, 14.02], [-4.22, 9.36, 14.03], [2.72, 3.8, 14.46], [-0.15, 3.23, 14.6], [-0.91, 12.31, 15.03], [-5.61, 8.53, 15.04], [-0.68, 8.62, 15.05], [-2.71, 9.16, 15.32], [3.17, 6.27, 15.74], [5.74, 6.85, 15.87], [-2.32, 11.72, 16.49], [0.68, 4.99, 16.62], [-0.71, 9.41, 17.04], [-2.74, 9.95, 17.31], [-4.65, 10.05, 17.32], [4.33, 6.26, 17.34], [-2.84, 8.03, 17.76], [-5.71, 7.45, 17.9], [1.23, 1.89, 18.33], [2.94, 5.43, 18.34], [1.03, 5.53, 18.36], [-1.43, 13.39, 18.62], [-2.4, 10.49, 19.04], [0.61, 3.76, 19.17], [-0.61, 8.62, 19.8], [-4.88, 9.21, 19.92], [1.0, 6.32, 20.34], [5.76, 6.87, 20.57], [3.87, 7.02, 20.63], [-1.24, 10.55, 20.59], [-1.58, 12.28, 21.1], [2.87, 4.4, 21.16], [2.47, 6.12, 21.62], [-2.56, 9.61, 21.61], [-4.45, 9.73, 21.6], [0.78, 3.01, 21.96], [-0.65, 7.3, 22.4], [-4.88, 8.0, 22.44], [1.29, 5.55, 23.23], [3.79, 6.31, 23.14], [-4.3, 10.59, 23.46], [1.04, 3.67, 23.95], [-1.78, 11.14, 24.22], [-6.4, 7.37, 23.86], [0.57, 1.84, 24.3], [-3.01, 8.74, 25.21], [-3.32, 10.59, 25.18], [5.88, 6.73, 24.89], [3.93, 6.92, 24.83], [2.0, 7.24, 25.18], [1.97, 3.47, 25.66], [3.78, 5.33, 25.79], [-0.46, 13.58, 6.51], [-4.0, 6.93, 6.66], [1.47, 11.44, 7.13], [-0.4, 11.78, 7.32], [-1.94, 4.38, 7.29], [-0.29, 7.9, 7.47], [-0.09, 2.36, 6.94], [3.2, 9.35, 7.96], [-3.42, 3.82, 8.31], [5.08, 7.42, 8.41], [3.11, 7.42, 8.3], [1.11, 7.96, 8.69], [-0.29, 12.26, 9.04], [-4.1, 5.66, 9.22], [1.52, 10.52, 9.86], [-2.33, 3.85, 10.0], [3.13, 8.28, 10.47], [1.17, 8.81, 10.74], [-0.33, 1.55, 10.7], [0.98, 12.41, 10.71], [-5.84, 6.84, 11.06], [-1.87, 6.3, 11.29], [4.66, 8.07, 11.7], [-0.47, 11.61, 11.67], [-1.94, 4.38, 11.72], [-3.99, 4.94, 12.02], [1.46, 9.36, 12.44], [-2.38, 2.63, 12.56], [3.25, 7.5, 13.19], [-0.59, 0.76, 13.32], [-1.99, 5.19, 13.74], [-4.02, 5.73, 14.01], [0.48, 13.15, 14.02], [2.62, 9.36, 14.03], [2.29, 11.12, 14.46], [-0.58, 10.55, 14.6], [-0.48, 4.99, 15.03], [1.23, 8.53, 15.04], [-0.25, 1.3, 15.05], [4.13, 9.16, 15.32], [-3.67, 6.27, 15.74], [-1.1, 6.85, 15.87], [-1.89, 4.4, 16.49], [0.25, 12.31, 16.62], [-0.28, 2.09, 17.04], [-2.31, 2.63, 17.31], [2.19, 10.05, 17.32], [-2.51, 6.26, 17.34], [4.0, 8.03, 17.76], [1.13, 7.45, 17.9], [0.8, 9.21, 18.33], [-3.9, 5.43, 18.34], [0.59, 12.85, 18.36], [-1.0, 6.07, 18.62], [-1.96, 3.17, 19.04], [0.17, 11.08, 19.17], [-0.17, 1.3, 19.8], [1.96, 9.21, 19.92], [-5.84, 6.32, 20.34], [-1.02, 6.9, 20.62], [-2.92, 6.92, 20.69], [-0.79, 3.19, 20.64], [-1.07, 4.93, 21.04], [-4.03, 4.38, 21.16], [-4.39, 6.11, 21.61], [-2.23, 2.68, 22.06], [2.14, 9.76, 21.65], [0.24, 10.27, 21.89], [6.16, 7.49, 22.26], [1.87, 8.04, 22.5], [0.59, 12.84, 23.04], [-3.13, 6.05, 23.32], [2.11, 10.65, 23.57], [0.14, 11.14, 24.05], [-0.77, 4.17, 24.03], [0.42, 7.41, 24.07], [0.13, 9.2, 24.4], [4.12, 9.02, 24.88], [-2.48, 3.35, 24.14], [-1.05, 6.9, 25.23], [-3.06, 6.64, 25.06], [-4.93, 7.04, 25.06], [0.5, 11.74, 25.68], [-2.85, 4.61, 25.55], [1.41, 9.34, 43.71], [-0.13, 12.26, 43.89], [-0.13, 12.27, 40.67], [1.41, 9.34, 40.61], [1.41, 9.34, 37.46], [-0.13, 12.27, 37.46], [-0.13, 12.27, 34.26], [1.41, 9.34, 34.26], [1.41, 9.33, 31.05], [-0.14, 12.29, 31.06], [-0.05, 12.32, 27.73], [1.49, 9.31, 28.01], [5.6, 7.87, 43.71], [-2.34, 3.48, 43.89], [-2.35, 3.48, 40.67], [5.6, 7.87, 40.61], [5.6, 7.87, 37.46], [-2.35, 3.48, 37.46], [-2.35, 3.48, 34.26], [5.6, 7.87, 34.26], [5.58, 7.89, 31.0], [-2.37, 3.51, 31.11], [-2.47, 3.64, 27.76], [5.48, 7.89, 27.89], [0.31, 4.94, 43.71], [-1.23, 7.87, 43.89], [-1.24, 7.87, 40.67], [0.3, 4.95, 40.61], [0.3, 4.95, 37.46], [-1.24, 7.87, 37.46], [-1.24, 7.87, 34.26], [0.3, 4.95, 34.26], [0.28, 4.94, 31.11], [-1.23, 7.88, 31.13], [-1.0, 7.79, 27.66], [0.22, 4.94, 28.06], [-2.78, 10.8, 43.71], [2.96, 6.41, 43.89], [2.95, 6.41, 40.67], [-2.78, 10.8, 40.61], [-2.78, 10.8, 37.46], [2.95, 6.41, 37.46], [2.95, 6.41, 34.26], [-2.78, 10.8, 34.26], [-2.76, 10.75, 31.1], [2.97, 6.35, 31.13], [2.9, 6.24, 27.9], [-2.66, 10.58, 27.97], [-3.89, 6.41, 43.71], [-5.43, 9.33, 43.89], [-5.43, 9.34, 40.67], [-3.89, 6.41, 40.61], [-3.89, 6.41, 37.46], [-5.43, 9.34, 37.46], [-5.43, 9.34, 34.26], [-3.89, 6.41, 34.26], [-3.87, 6.42, 31.09], [-5.44, 9.33, 31.06], [1.67, 2.16, 27.65], [-3.81, 6.61, 27.97]], "relaxed_positions_A": [[-0.03, 6.26, 6.51], [2.84, 6.93, 6.66], [1.91, 4.12, 7.13], [0.03, 4.46, 7.32], [-2.37, 11.7, 7.29], [0.15, 0.58, 7.47], [-0.52, 9.68, 6.94], [-3.64, 9.35, 7.96], [-3.85, 11.14, 8.31], [-1.76, 7.42, 8.41], [-3.73, 7.42, 8.3], [-5.74, 7.96, 8.69], [0.15, 4.94, 9.04], [2.74, 5.66, 9.22], [1.96, 3.2, 9.86], [-2.76, 11.17, 10.0], [-3.71, 8.28, 10.47], [-5.67, 8.81, 10.74], [-0.76, 8.87, 10.7], [1.42, 5.09, 10.71], [1.0, 6.84, 11.06], [4.97, 6.3, 11.29], [-2.18, 8.07, 11.7], [-0.04, 4.29, 11.67], [-2.37, 11.7, 11.72], [2.85, 4.94, 12.02], [-5.38, 9.36, 12.44], [-2.81, 9.95, 12.56], [-3.6, 7.5, 13.19], [-1.03, 8.08, 13.32], [-2.42, 12.51, 13.74], [2.82, 5.73, 14.01], [0.91, 5.82, 14.02], [-4.22, 9.36, 14.03], [2.72, 3.8, 14.46], [-0.15, 3.23, 14.6], [-0.91, 12.31, 15.03], [-5.61, 8.53, 15.04], [-0.68, 8.62, 15.05], [-2.71, 9.16, 15.32], [3.17, 6.27, 15.74], [5.74, 6.85, 15.87], [-2.32, 11.72, 16.49], [0.68, 4.99, 16.62], [-0.71, 9.41, 17.04], [-2.74, 9.95, 17.31], [-4.65, 10.05, 17.32], [4.33, 6.26, 17.34], [-2.84, 8.03, 17.76], [-5.71, 7.45, 17.9], [1.23, 1.89, 18.33], [2.94, 5.43, 18.34], [1.03, 5.53, 18.36], [-1.43, 13.39, 18.62], [-2.4, 10.49, 19.04], [0.61, 3.76, 19.17], [-0.61, 8.62, 19.8], [-4.88, 9.21, 19.92], [1.0, 6.32, 20.34], [5.77, 6.86, 20.58], [3.87, 7.0, 20.63], [-1.23, 10.52, 20.62], [-1.59, 12.27, 21.09], [2.87, 4.4, 21.2], [2.47, 6.14, 21.65], [-2.57, 9.61, 21.62], [-4.46, 9.74, 21.62], [0.77, 3.0, 21.95], [-0.67, 7.3, 22.4], [-4.9, 8.01, 22.45], [1.26, 5.55, 23.23], [3.76, 6.39, 23.18], [-4.35, 10.57, 23.48], [1.0, 3.67, 23.98], [-1.81, 11.16, 24.19], [-6.42, 7.38, 23.88], [0.53, 1.85, 24.3], [-3.02, 8.76, 25.21], [-3.34, 10.66, 25.2], [5.86, 6.71, 24.87], [3.91, 6.98, 24.89], [1.97, 7.24, 25.18], [1.93, 3.5, 25.66], [3.76, 5.33, 25.79], [-0.46, 13.58, 6.51], [-4.0, 6.93, 6.66], [1.47, 11.44, 7.13], [-0.4, 11.78, 7.32], [-1.94, 4.38, 7.29], [-0.29, 7.9, 7.47], [-0.09, 2.36, 6.94], [3.2, 9.35, 7.96], [-3.42, 3.82, 8.31], [5.08, 7.42, 8.41], [3.11, 7.42, 8.3], [1.11, 7.96, 8.69], [-0.29, 12.26, 9.04], [-4.1, 5.66, 9.22], [1.52, 10.52, 9.86], [-2.33, 3.85, 10.0], [3.13, 8.28, 10.47], [1.17, 8.81, 10.74], [-0.33, 1.55, 10.7], [0.98, 12.41, 10.71], [-5.84, 6.84, 11.06], [-1.87, 6.3, 11.29], [4.66, 8.07, 11.7], [-0.47, 11.61, 11.67], [-1.94, 4.38, 11.72], [-3.99, 4.94, 12.02], [1.46, 9.36, 12.44], [-2.38, 2.63, 12.56], [3.25, 7.5, 13.19], [-0.59, 0.76, 13.32], [-1.99, 5.19, 13.74], [-4.02, 5.73, 14.01], [0.48, 13.15, 14.02], [2.62, 9.36, 14.03], [2.29, 11.12, 14.46], [-0.58, 10.55, 14.6], [-0.48, 4.99, 15.03], [1.23, 8.53, 15.04], [-0.25, 1.3, 15.05], [4.13, 9.16, 15.32], [-3.67, 6.27, 15.74], [-1.1, 6.85, 15.87], [-1.89, 4.4, 16.49], [0.25, 12.31, 16.62], [-0.28, 2.09, 17.04], [-2.31, 2.63, 17.31], [2.19, 10.05, 17.32], [-2.51, 6.26, 17.34], [4.0, 8.03, 17.76], [1.13, 7.45, 17.9], [0.8, 9.21, 18.33], [-3.9, 5.43, 18.34], [0.59, 12.85, 18.36], [-1.0, 6.07, 18.62], [-1.96, 3.17, 19.04], [0.17, 11.08, 19.17], [-0.17, 1.3, 19.8], [1.96, 9.21, 19.92], [-5.84, 6.32, 20.34], [-1.03, 6.88, 20.64], [-2.92, 6.92, 20.72], [-0.8, 3.16, 20.69], [-1.09, 4.93, 21.03], [-4.03, 4.38, 21.16], [-4.38, 6.1, 21.67], [-2.23, 2.57, 21.91], [2.18, 9.75, 21.65], [0.24, 10.28, 21.89], [6.14, 7.48, 22.26], [1.83, 8.04, 22.48], [0.57, 12.85, 23.04], [-3.19, 5.99, 23.41], [2.12, 10.65, 23.55], [0.11, 11.14, 24.04], [-0.84, 4.14, 23.94], [0.41, 7.42, 24.09], [0.11, 9.21, 24.38], [4.07, 9.06, 24.92], [-2.55, 3.46, 24.32], [-1.07, 6.89, 25.2], [-3.08, 6.74, 25.14], [-4.96, 7.08, 25.09], [0.48, 11.74, 25.66], [-2.85, 4.63, 25.71], [1.41, 9.34, 43.74], [-0.13, 12.26, 43.92], [-0.14, 12.27, 40.7], [1.41, 9.34, 40.64], [1.41, 9.34, 37.49], [-0.14, 12.27, 37.49], [-0.14, 12.27, 34.3], [1.41, 9.34, 34.3], [1.41, 9.34, 31.1], [-0.14, 12.29, 31.04], [-0.04, 12.28, 27.76], [1.48, 9.32, 28.0], [5.6, 7.87, 43.74], [-2.35, 3.48, 43.92], [-2.35, 3.48, 40.7], [5.6, 7.87, 40.64], [5.6, 7.87, 37.49], [-2.35, 3.48, 37.49], [-2.35, 3.48, 34.3], [5.6, 7.87, 34.3], [5.58, 7.88, 31.07], [-2.37, 3.51, 31.14], [-2.46, 3.64, 27.96], [5.46, 7.87, 27.87], [0.3, 4.94, 43.74], [-1.24, 7.87, 43.92], [-1.24, 7.87, 40.7], [0.3, 4.95, 40.64], [0.3, 4.94, 37.49], [-1.24, 7.87, 37.49], [-1.24, 7.87, 34.3], [0.3, 4.94, 34.3], [0.29, 4.93, 31.16], [-1.24, 7.88, 31.14], [-1.01, 7.79, 27.95], [0.22, 4.95, 28.04], [-2.78, 10.8, 43.74], [2.95, 6.41, 43.92], [2.95, 6.41, 40.7], [-2.78, 10.8, 40.64], [-2.79, 10.8, 37.49], [2.95, 6.41, 37.49], [2.95, 6.41, 34.3], [-2.79, 10.8, 34.3], [-2.78, 10.78, 31.18], [2.96, 6.35, 31.14], [2.91, 6.24, 28.0], [-2.66, 10.57, 27.98], [-3.89, 6.41, 43.74], [-5.43, 9.33, 43.92], [-5.43, 9.34, 40.7], [-3.89, 6.41, 40.64], [-3.89, 6.41, 37.49], [-5.44, 9.34, 37.49], [-5.44, 9.34, 34.3], [-3.89, 6.41, 34.3], [-3.89, 6.43, 31.18], [-5.44, 9.33, 31.03], [1.64, 2.19, 27.73], [-3.83, 6.64, 27.98]], "largest_force_eV_per_A": 0.064}, "notes_on_the_results": {"warnings": ["The joined cell has rearranged, moving an atom of O in Ta₂O₅ by 1.2 Å, and another search could end elsewhere."]}, "run_times": ["structure search with the learned potential PET-MAD and D3 (228 atoms): 468 s on 16 vCPUs (AMD EPYC).", "r²SCAN+rVV10 potentials and edges of a bulk crystal in our DFT code, 2 runs (2 to 14 atoms): 4 to 9 s each on 16 vCPUs (AMD EPYC, Intel Xeon).", "HSE06 band edges of a bulk crystal in our DFT code, 2 runs (2 to 14 atoms): 4 to 10 s each on 16 vCPUs (AMD EPYC).", "r²SCAN+rVV10 relaxation of a slab in our DFT code, 3 runs (60 to 228 atoms): 45 to 1,203 s each on 16 vCPUs (Intel Xeon).", "r²SCAN+rVV10 single point of a slab in our DFT code, 3 runs (60 to 228 atoms): 46 to 421 s each on 16 vCPUs (Intel Xeon)."]}